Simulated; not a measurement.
{"material": "Pnnm In₄Se₃(010) on Fm-3m Cs₂PbCl₆(110)", "family": "junctions of semiconductors and insulators", "design": {"substrate": "Cs2PbCl6", "film": "In4Se3", "fit": 1}, "method": "One abrupt interface between two stoichiometric slabs in vacuum, at 0 K, with the film strained to the substrate. Indices are on the axes of each space group's standard setting. Each crystal was relaxed beforehand in r²SCAN+rVV10 in VASP. The learned potential PET-MAD ranked its faces and endings, and with D3 chose the arrangement, and but for magnetic metals and some other magnets set the film's thinning and inner displacements and each slab's far face, which DFT holds as they are. r²SCAN+rVV10 in our DFT code (PAW, 480 eV, dipole correction) relaxed up to 6 Å on each side of the interface, and the same atoms of each slab alone, for up to three pairs of endings. The values are those of the pair with the highest work of separation less the cost of its two cuts, which is the potential's less what the bare slabs gain in DFT. Band edges are those of the unstrained bulk crystals in HSE06, plus any spin–orbit shift from r²SCAN in VASP, lined up by the atoms' potentials in each slab's middle, and followed to the interface along any field there.", "check_against_measurements": {"summary": "The valence offsets were compared with published measurements on 103 pairs, whatever face was measured, and the conduction offsets on 40, many of them derived from measured gaps. They were 0.91 and 0.93 eV off (root mean square). Half of the valence offsets were within 0.38 eV, but 19 missed by over 1 eV, and the worst by 3.9 eV. Sorted afterwards, those with a face that is said to be made neutral by a partly filled plane, or with a warning of a field, did no better than predicting no change, and those with a gap of over 6 eV were about 1.2 eV off. The work and the dipole are unchecked. About a fifth of the library was added after this comparison: most of its magnets, ordered alloys and semimetals, every crystal of over 24 atoms, and those with Pr, Nd or a noble gas.", "properties": {"valence offset": {"bar": "missed, with a mean error in a change of 0.92 eV, against a bar of 0.35 and 1.76 for predicting no change", "least_change_taken_as_resolved": "0.95 eV"}, "conduction offset": {"bar": "missed, with a mean error in a change of 0.70 eV, against a bar of 0.35 and 1.42 for predicting no change", "least_change_taken_as_resolved": "0.95 eV"}}}, "known_limit": "Our DFT code often warns that a k-mesh, which is shifted off Γ, lacks the crystal's symmetry. For 107 bulk crystals with that warning, the HSE06 gaps were within 0.1 eV of VASP's. Its effect on the slabs is untested.", "warnings": ["Only those faces of In₄Se₃ that have small cells were tried, so it may have one of lower energy.", "Nothing tests how far the two crystals would react in time, or whether this interface could be grown. Other faces, endings or oxygen contents can give very different values."], "caution": "Some of these results are doubtful; see the notes after them.", "substrate": {"formula": "Cs2PbCl6", "space_group": "Fm-3m", "lattice_lengths_A": [10.377, 10.377, 10.377], "face": "(110)", "cells_in_the_ending": 1, "outer_planes_before_relaxing": "Cl₂, Cs₂PbCl₂ at 1.8 Å (the cut goes through a plane of Cl₄, and leaves it partly filled, with Cl₂)", "on_the_relaxed_bare_face": "each element's outermost atom lies at a depth of 0.0 Å for Cl, 1.7 Å for Pb and 1.9 Å for Cs", "hse06_gap_eV": 2.42, "r2scan_rvv10_gap_without_spin_orbit_coupling_eV": 1.59, "spin_orbit_coupling_included": true, "bare_ionisation_energy_eV": 8.29, "bare_electron_affinity_eV": 5.87}, "film": {"formula": "In4Se3", "space_group": "Pnnm", "lattice_lengths_A": [12.372, 15.444, 4.085], "face": "(010)", "cells_in_the_ending": 1, "outer_planes_before_relaxing": "InSe, In at 1.7 Å, Se at 2.6 Å", "on_the_relaxed_bare_face": "each element's outermost atom lies at a depth of 0.0 Å for Se and 0.4 Å for In", "note": "The lattice lengths are the unstrained crystal's, and the bare levels the strained film's.", "hse06_gap_eV": 0.62, "r2scan_rvv10_gap_without_spin_orbit_coupling_eV": 0.45, "spin_orbit_coupling_included": true, "bare_ionisation_energy_eV": 4.82, "bare_electron_affinity_eV": 4.19}, "fit": "3 cells of In₄Se₃(010) on 2 of Cs₂PbCl₆(110), with [10-1] along [1-1-2], in 152.3 Å² and 216 atoms; the film is strained by +3.7% and −3.2% in the plane and −0.6% along its normal", "values": {"valence_offset_eV": 2.26, "conduction_offset_eV": 0.46, "work_of_separation_J_per_m2": 0.57, "shortest_distance_across_A": 2.39, "interface_dipole_eV": -1.21, "alignment": "staggered (type II), with the lower conduction edge in Cs₂PbCl₆ and the higher valence edge in In₄Se₃"}, "standard_errors": {"valence_offset_eV": 0.2, "conduction_offset_eV": 0.2, "interface_dipole_eV": 0.2}, "definitions": {"valence_offset_eV": "The film's valence edge less the substrate's.", "conduction_offset_eV": "The film's conduction edge less the substrate's.", "work_of_separation_J_per_m2": "The energy to part the interface into two relaxed slabs, with the film still strained.", "shortest_distance_across_A": "The shortest distance between an atom of the substrate and one of the film.", "interface_dipole_eV": "How far joining raises the film's levels against the substrate's, from where a common vacuum level puts them.", "standard_errors": "Rough allowances for tied endings, a field in a slab, charge in r²SCAN's bands or a semimetal's gap on the k-mesh. They aren't statistical, and leave out the method's own error."}, "search": ["the learned potential PET-MAD, with D3's dispersion, relaxed 32 placings, and has a work of separation of 0.71 J/m² for this one", "Cs₂PbCl₆ ends, before relaxing and in one cell of its face, in Cl₂, Cs₂PbCl₂ at 1.8 Å (the cut goes through a plane of Cl₄, and leaves it partly filled, with Cl₂)", "In₄Se₃ ends, before relaxing and in one cell of its face, in InSe, In at 1.7 Å, Se at 2.6 Å"], "other_endings": [], "bonding": "shortest distance across 2.39 Å (In–Cl, the film's atom first); contacts within 1.17 times their covalent radii and 0.7 Å of both atoms' shortest: In–Cl 3.9 per nm² at 2.39–2.72 Å, Se–Cs 1.3 per nm² at 3.88–4.06 Å", "structure": {"cell_A": [[7.337, 10.377, 0.0], [-7.337, 10.377, 0.0], [0.0, 0.0, 60.48]], "symbols": "Cl Cl Cs Cs Pb Cl Cl Cl Cl Cl Cl Cs Cs Pb Cl Cl Cl Cl Cl Cl Cs Cs Pb Cl Cl Cl Cl Cl Cl Cs Cs Pb Cl Cl Cl Cl Cl Cl Cs Cs Pb Cl Cl Cl Cl Cl Cl Cs Cs Pb Cl Cl Cl Cl Cl Cl Cs Cs Pb Cl Cl Cl Cl Cl Cl Cs Cs Pb Cl Cl Cl Cl Cl Cl Cs Cs Pb Cl Cl Cl Cl Cl Cl Cs Cs Pb Cl Cl Cl Cl In Se In Se In In Se Se In In Se In Se In In Se In Se In In Se Se In In Se In Se In In Se In Se In In Se Se In In Se In Se In In Se In Se In In Se Se In In Se In Se In In Se In Se In In Se Se In In Se In Se In In Se In Se In In Se Se In In Se In Se In In Se In Se In In Se Se In In Se In Se In In Se In Se In In Se Se In In Se In Se In In Se In Se In In Se Se In In Se In Se In", "substrate_atoms": 90, "positions_from_the_learned_potential_A": [[-1.86, 10.38, 7.81], [-5.49, 10.37, 7.81], [-3.67, 12.85, 9.65], [3.67, 7.9, 9.64], [7.33, 10.37, 9.5], [-0.01, 7.83, 9.58], [-0.0, 2.54, 9.58], [-5.57, 10.37, 11.36], [-1.77, 10.37, 11.37], [1.89, 5.19, 11.41], [-1.9, 15.56, 11.41], [-0.0, 7.78, 13.24], [0.0, 2.59, 13.24], [3.67, 5.19, 13.24], [-3.67, 13.02, 13.24], [3.67, 7.73, 13.24], [-1.87, 15.56, 15.04], [1.87, 5.19, 15.04], [-1.8, 10.38, 15.11], [-5.54, 10.38, 15.11], [-3.67, 12.97, 16.91], [3.67, 7.78, 16.91], [0.0, 0.0, 16.91], [0.0, 7.83, 16.91], [0.0, 2.54, 16.91], [-5.54, 10.38, 18.71], [-1.8, 10.38, 18.71], [1.87, 5.19, 18.78], [-1.87, 15.56, 18.78], [0.01, 7.91, 20.67], [-0.0, 2.53, 20.6], [3.68, 5.21, 20.54], [-3.69, 13.03, 20.53], [3.69, 7.76, 20.6], [-1.86, 15.52, 22.36], [1.91, 5.27, 22.38], [-1.65, 10.38, 22.8], [-5.59, 10.44, 22.73], [-3.58, 12.92, 23.97], [3.8, 7.79, 24.17], [-0.05, 20.6, 24.63], [-0.42, 7.35, 24.65], [0.22, 3.1, 24.41], [-4.53, 14.16, 27.07], [-2.71, 10.22, 26.33], [5.48, 10.38, 7.81], [1.84, 10.37, 7.81], [3.67, 12.85, 9.65], [-3.67, 7.9, 9.64], [-0.01, 10.37, 9.5], [-0.01, 18.2, 9.58], [-0.0, 12.92, 9.58], [1.77, 10.37, 11.36], [5.56, 10.37, 11.37], [1.89, 15.56, 11.41], [-1.9, 5.19, 11.41], [0.0, 18.16, 13.24], [0.0, 12.97, 13.24], [-3.67, 5.19, 13.24], [3.67, 13.02, 13.24], [-3.67, 7.73, 13.24], [-1.87, 5.19, 15.04], [1.87, 15.56, 15.04], [5.54, 10.38, 15.11], [1.8, 10.38, 15.11], [3.67, 12.97, 16.91], [-3.67, 7.78, 16.91], [0.0, 10.38, 16.91], [0.0, 18.21, 16.91], [0.0, 12.92, 16.91], [1.8, 10.38, 18.71], [5.54, 10.38, 18.71], [1.87, 15.56, 18.78], [-1.87, 5.19, 18.78], [-0.01, 18.25, 20.65], [0.02, 12.84, 20.63], [3.66, 15.54, 20.54], [3.67, 13.0, 20.59], [-3.69, 7.71, 20.58], [-1.9, 5.18, 22.38], [1.86, 15.48, 22.39], [5.46, 10.5, 22.75], [1.87, 10.49, 23.06], [3.73, 13.06, 24.2], [-3.89, 7.82, 24.06], [-0.12, 10.33, 24.95], [-0.06, 18.0, 24.31], [-0.46, 13.02, 25.75], [0.37, 8.54, 28.02], [4.92, 9.31, 27.35], [2.63, 12.86, 52.3], [0.28, 11.2, 52.67], [1.31, 9.33, 51.11], [3.38, 10.8, 50.05], [0.22, 8.53, 48.69], [2.09, 12.48, 48.28], [-3.59, 5.85, 48.12], [0.05, 11.01, 47.46], [-1.64, 7.23, 47.07], [1.58, 17.29, 46.86], [-2.68, 9.08, 45.37], [1.05, 9.04, 45.04], [3.37, 10.77, 45.03], [-4.75, 7.65, 44.39], [2.25, 12.58, 43.41], [-3.42, 6.0, 42.77], [-1.11, 7.73, 42.75], [0.19, 11.14, 42.42], [3.42, 13.39, 41.03], [1.55, 9.51, 40.72], [-2.56, 9.17, 40.36], [3.55, 10.9, 39.75], [-4.57, 7.79, 39.39], [-0.24, 8.18, 39.08], [-3.49, 5.96, 37.69], [2.56, 12.92, 37.37], [0.24, 11.18, 37.35], [-1.42, 7.39, 36.71], [1.36, 9.38, 35.73], [-2.75, 9.04, 35.09], [-5.06, 7.31, 35.07], [3.43, 10.82, 34.75], [0.32, 8.59, 33.28], [1.97, 12.38, 33.09], [-3.58, 5.87, 32.76], [0.04, 11.02, 32.06], [-1.56, 7.29, 31.73], [1.53, 17.21, 31.4], [-2.67, 9.15, 30.17], [-4.64, 7.82, 29.03], [-3.2, 6.07, 27.52], [-0.59, 6.6, 27.02], [5.07, 9.4, 52.3], [2.73, 7.74, 52.67], [3.75, 5.88, 51.11], [-1.51, 17.71, 50.05], [2.67, 5.07, 48.69], [4.53, 9.02, 48.28], [-1.14, 2.39, 48.12], [2.5, 7.55, 47.46], [0.8, 3.77, 47.07], [4.03, 13.83, 46.86], [-0.23, 5.62, 45.37], [3.49, 5.58, 45.04], [-1.52, 17.69, 45.03], [-2.3, 4.19, 44.39], [4.7, 9.12, 43.41], [-0.97, 2.54, 42.77], [1.34, 4.28, 42.75], [2.64, 7.68, 42.42], [5.86, 9.93, 41.03], [4.0, 6.05, 40.72], [-0.11, 5.71, 40.36], [-1.34, 17.82, 39.75], [-2.12, 4.33, 39.39], [2.21, 4.72, 39.08], [-1.04, 2.5, 37.69], [5.0, 9.47, 37.37], [2.69, 7.73, 37.35], [1.03, 3.93, 36.71], [3.81, 5.92, 35.73], [-0.3, 5.58, 35.09], [-2.62, 3.85, 35.07], [-1.46, 17.74, 34.75], [2.74, 5.15, 33.27], [4.5, 8.98, 33.01], [-1.19, 2.36, 32.73], [2.51, 7.57, 32.06], [0.93, 3.7, 31.74], [3.85, 13.75, 31.58], [-0.28, 5.54, 30.16], [-2.36, 4.18, 29.21], [-1.34, 2.38, 27.6], [0.44, 4.06, 26.64], [0.18, 16.32, 52.3], [-2.17, 14.66, 52.67], [-1.14, 12.79, 51.11], [0.94, 14.25, 50.05], [-2.23, 11.99, 48.69], [-0.36, 15.93, 48.28], [-6.04, 9.31, 48.12], [-2.39, 14.47, 47.46], [-4.09, 10.69, 47.07], [6.47, 10.37, 46.86], [-5.13, 12.54, 45.37], [-1.4, 12.5, 45.04], [0.92, 14.23, 45.03], [0.14, 0.73, 44.39], [-0.19, 16.04, 43.41], [-5.87, 9.46, 42.77], [-3.55, 11.19, 42.75], [-2.25, 14.6, 42.42], [0.97, 16.85, 41.03], [-0.9, 12.97, 40.72], [-5.0, 12.62, 40.36], [1.1, 14.36, 39.75], [0.32, 0.87, 39.39], [-2.68, 11.64, 39.08], [-5.93, 9.42, 37.69], [0.11, 16.38, 37.37], [-2.2, 14.64, 37.35], [-3.87, 10.85, 36.71], [-1.08, 12.84, 35.73], [-5.19, 12.5, 35.09], [-0.17, 0.39, 35.07], [0.98, 14.28, 34.75], [-2.19, 12.06, 33.29], [-0.4, 15.91, 33.02], [-6.06, 9.25, 32.75], [-2.36, 14.51, 32.06], [-4.1, 10.81, 31.74], [6.44, 10.31, 31.43], [-5.49, 12.28, 30.13], [6.73, 10.32, 28.66], [-5.77, 9.55, 27.53], [-2.0, 12.17, 28.07]], "relaxed_positions_A": [[-1.86, 10.38, 7.81], [-5.49, 10.37, 7.81], [-3.67, 12.85, 9.65], [3.67, 7.9, 9.64], [7.33, 10.37, 9.5], [-0.01, 7.83, 9.58], [-0.0, 2.54, 9.58], [-5.57, 10.37, 11.36], [-1.77, 10.37, 11.37], [1.89, 5.19, 11.41], [-1.9, 15.56, 11.41], [0.0, 7.78, 13.24], [0.0, 2.59, 13.24], [3.67, 5.19, 13.24], [-3.67, 13.02, 13.24], [3.67, 7.73, 13.24], [-1.87, 15.56, 15.04], [1.87, 5.19, 15.04], [-1.8, 10.38, 15.11], [-5.54, 10.38, 15.11], [-3.67, 12.97, 16.91], [3.67, 7.78, 16.91], [0.0, 0.0, 16.91], [0.0, 7.83, 16.91], [0.0, 2.54, 16.91], [-5.54, 10.38, 18.71], [-1.8, 10.38, 18.71], [1.87, 5.19, 18.78], [-1.87, 15.56, 18.78], [0.01, 7.91, 20.72], [0.0, 2.52, 20.66], [3.68, 5.2, 20.55], [-3.68, 13.03, 20.53], [3.69, 7.75, 20.59], [-1.85, 15.53, 22.36], [1.91, 5.25, 22.38], [-1.67, 10.38, 22.75], [-5.59, 10.43, 22.72], [-3.58, 12.89, 23.98], [3.76, 7.78, 24.19], [-0.05, 20.6, 24.67], [-0.4, 7.38, 24.56], [0.22, 3.07, 24.37], [-4.51, 14.1, 27.04], [-2.71, 10.21, 26.27], [5.48, 10.38, 7.81], [1.84, 10.37, 7.81], [3.67, 12.85, 9.65], [-3.67, 7.9, 9.64], [-0.01, 10.37, 9.5], [-0.01, 18.2, 9.58], [-0.0, 12.92, 9.58], [1.77, 10.37, 11.36], [5.56, 10.37, 11.37], [1.89, 15.56, 11.41], [-1.9, 5.19, 11.41], [0.0, 18.16, 13.24], [0.0, 12.97, 13.24], [-3.67, 5.19, 13.24], [3.67, 13.02, 13.24], [-3.67, 7.73, 13.24], [-1.87, 5.19, 15.04], [1.87, 15.56, 15.04], [5.54, 10.38, 15.11], [1.8, 10.38, 15.11], [3.67, 12.97, 16.91], [-3.67, 7.78, 16.91], [0.0, 10.38, 16.91], [0.0, 18.21, 16.91], [0.0, 12.92, 16.91], [1.8, 10.38, 18.71], [5.54, 10.38, 18.71], [1.87, 15.56, 18.78], [-1.87, 5.19, 18.78], [-0.01, 18.27, 20.71], [0.02, 12.84, 20.67], [3.66, 15.54, 20.55], [3.67, 13.0, 20.58], [-3.69, 7.71, 20.57], [-1.9, 5.18, 22.38], [1.85, 15.5, 22.38], [5.47, 10.49, 22.76], [1.86, 10.49, 23.01], [3.73, 13.05, 24.23], [-3.88, 7.82, 24.06], [-0.13, 10.32, 24.92], [-0.06, 18.0, 24.29], [-0.47, 12.99, 25.75], [0.35, 8.61, 27.92], [5.0, 9.34, 27.2], [2.62, 12.85, 52.25], [0.27, 11.19, 52.62], [1.29, 9.33, 51.06], [3.37, 10.79, 50.0], [0.21, 8.52, 48.63], [2.07, 12.47, 48.23], [-3.6, 5.84, 48.06], [0.04, 11.0, 47.4], [-1.66, 7.22, 47.02], [1.57, 17.28, 46.8], [-2.69, 9.07, 45.32], [1.04, 9.03, 44.99], [3.36, 10.77, 44.98], [-4.76, 7.64, 44.34], [2.24, 12.57, 43.36], [-3.43, 5.99, 42.72], [-1.12, 7.73, 42.7], [0.18, 11.13, 42.37], [3.4, 13.38, 40.98], [1.54, 9.5, 40.67], [-2.57, 9.16, 40.31], [3.54, 10.89, 39.7], [-4.58, 7.78, 39.34], [-0.25, 8.17, 39.03], [-3.5, 5.95, 37.64], [2.55, 12.92, 37.31], [0.23, 11.18, 37.29], [-1.43, 7.38, 36.66], [1.35, 9.37, 35.67], [-2.76, 9.03, 35.03], [-5.08, 7.3, 35.02], [3.42, 10.81, 34.7], [0.32, 8.59, 33.22], [1.97, 12.38, 33.04], [-3.61, 5.86, 32.73], [0.05, 11.03, 31.99], [-1.58, 7.27, 31.72], [1.5, 17.18, 31.33], [-2.65, 9.14, 30.14], [-4.62, 7.8, 28.99], [-3.18, 6.09, 27.45], [-0.56, 6.61, 26.96], [5.06, 9.39, 52.25], [2.71, 7.73, 52.62], [3.74, 5.87, 51.06], [-1.52, 17.7, 50.0], [2.65, 5.06, 48.63], [4.52, 9.01, 48.23], [-1.16, 2.39, 48.06], [2.49, 7.54, 47.4], [0.79, 3.76, 47.02], [4.01, 13.82, 46.8], [-0.25, 5.62, 45.32], [3.48, 5.58, 44.99], [-1.53, 17.68, 44.98], [-2.32, 4.18, 44.34], [4.69, 9.11, 43.36], [-0.99, 2.53, 42.72], [1.33, 4.27, 42.7], [2.62, 7.68, 42.37], [5.85, 9.92, 40.98], [3.98, 6.04, 40.67], [-0.12, 5.7, 40.31], [-1.35, 17.81, 39.7], [-2.13, 4.32, 39.34], [2.19, 4.71, 39.03], [-1.05, 2.49, 37.64], [4.99, 9.46, 37.31], [2.68, 7.72, 37.29], [1.01, 3.92, 36.66], [3.79, 5.91, 35.67], [-0.31, 5.58, 35.03], [-2.63, 3.84, 35.02], [-1.48, 17.73, 34.7], [2.75, 5.15, 33.2], [4.47, 8.96, 32.99], [-1.2, 2.36, 32.69], [2.52, 7.58, 31.97], [0.89, 3.69, 31.68], [3.82, 13.75, 31.5], [-0.26, 5.56, 30.12], [-2.36, 4.21, 29.16], [-1.33, 2.39, 27.58], [0.46, 4.06, 26.61], [0.17, 16.31, 52.25], [-2.18, 14.65, 52.62], [-1.15, 12.78, 51.06], [0.92, 14.25, 50.0], [-2.24, 11.98, 48.63], [-0.37, 15.93, 48.23], [-6.05, 9.3, 48.06], [-2.4, 14.46, 47.4], [-4.1, 10.68, 47.02], [6.46, 10.36, 46.8], [-5.14, 12.53, 45.32], [-1.41, 12.49, 44.99], [0.91, 14.23, 44.98], [0.13, 0.72, 44.34], [-0.2, 16.03, 43.36], [-5.88, 9.45, 42.72], [-3.57, 11.18, 42.7], [-2.27, 14.59, 42.37], [0.96, 16.84, 40.98], [-0.91, 12.96, 40.67], [-5.02, 12.62, 40.31], [1.09, 14.35, 39.7], [0.31, 0.86, 39.34], [-2.7, 11.63, 39.03], [-5.95, 9.41, 37.64], [0.1, 16.37, 37.31], [-2.22, 14.63, 37.29], [-3.88, 10.84, 36.66], [-1.1, 12.83, 35.67], [-5.21, 12.49, 35.03], [-0.19, 0.39, 35.02], [0.97, 14.27, 34.7], [-2.18, 12.07, 33.21], [-0.41, 15.89, 32.98], [-6.07, 9.24, 32.71], [-2.37, 14.51, 31.98], [-4.1, 10.75, 31.7], [6.41, 10.3, 31.41], [-5.47, 12.27, 30.09], [6.73, 10.38, 28.64], [-5.75, 9.6, 27.53], [-2.02, 12.16, 28.05]], "largest_force_eV_per_A": 0.066}, "notes_on_the_results": {"warnings": ["Cs₂PbCl₆'s bare levels, and so the dipole, are those of its partly filled plane, and may be far from a real surface's. So may the line-up, where the crystals hardly bond.", "In r²SCAN's narrower gaps the two crystals' bands overlap, so charge that passes between them may make the offsets too small.", "The joined cell has rearranged, moving an atom of Cl in Cs₂PbCl₆ by 4.0 Å and an atom of In in In₄Se₃ by 2.0 Å, and another search could end elsewhere.", "The crystals have begun to react or mix, and the values include that. These atoms have lost at least half of their shortest bonds to their own crystal, and are bonded to the other: 3 Cl of Cs₂PbCl₆ (from Pb to In)."]}, "run_times": ["structure search with the learned potential PET-MAD and D3 (216 atoms): 645 s on 16 vCPUs (AMD EPYC).", "r²SCAN+rVV10 potentials and edges of a bulk crystal in our DFT code, 2 runs (9 to 28 atoms): 6 to 11 s each on 16 vCPUs (AMD EPYC).", "HSE06 band edges of a bulk crystal in our DFT code (9 atoms): 17 s on 16 vCPUs (Intel Xeon).", "HSE06 band edges of a bulk crystal in our DFT code (28 atoms): 13 s on 60 vCPUs (AMD EPYC).", "r²SCAN+rVV10 relaxation of a slab in our DFT code, 3 runs (90 to 216 atoms): 108 to 1,209 s each on 16 vCPUs (AMD EPYC).", "r²SCAN+rVV10 single point of a slab in our DFT code, 3 runs (90 to 216 atoms): 107 to 373 s each on 16 vCPUs (AMD EPYC, Intel Xeon)."]}